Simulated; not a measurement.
{"formula": "SiSe2", "space_group": "P2_1/c", "property": "band gap", "method": {"name": "HSE06, without phonons or spin–orbit coupling, but for the values that name the coupling", "program": "dft", "known_error": "In our tests on 150 semiconductors to which it gave 1 to 4 eV, HSE06 missed the measured gap by 0.3 eV on average, and was up to about 1 eV too narrow in ionic ones."}, "notes": ["Coordinates of k are in the reciprocal axes of the conventional cell.", "The remaining notes are on the crystal's structure and ground state.", "A crystal with this formula and space group has been made, but this one began from another, predicted structure, and needn't have the same arrangement of atoms."], "structure": {"cell": {"a": 6.877, "b": 16.45, "c": 11.982, "beta": 90.69}, "sites": [["Si", "4e", 0.1616, 0.1543, 0.2789], ["Si", "4e", 0.1658, 0.5034, 0.2927], ["Si", "4e", 0.3355, 0.1507, 0.7227], ["Si", "4e", 0.336, 0.693, 0.2247], ["Se", "4e", 0.0888, 0.6707, 0.0996], ["Se", "4e", 0.1617, 0.0274, 0.2011], ["Se", "4e", 0.161, 0.2467, 0.1384], ["Se", "4e", 0.2236, 0.1119, 0.8938], ["Se", "4e", 0.281, 0.0347, 0.6219], ["Se", "4e", 0.3324, 0.6092, 0.3757], ["Se", "4e", 0.3379, 0.676, 0.7879], ["Se", "4e", 0.4177, 0.171, 0.3986]], "relaxed_in": "r²SCAN+rVV10", "starting_structure": "a guess, made by putting other elements into another crystal's structure, and relaxing or resizing it with learned potentials"}, "values": {"band_gap_eV": 3.09, "gap_type": "direct", "valence_top_at": "Γ", "conduction_bottom_at": "Γ", "least_direct_gap_eV": 3.09, "band_gap_with_spin_orbit_eV": 3.08}, "measured": ["Measured on SiSe2 (phase not stated): band gap 2.4 eV."], "ground_state": {"method": "r²SCAN+rVV10", "program": "dft", "energy_above_hull_meV_per_atom": 0, "band_gap_eV": 2.54, "magnetic_order": "none"}, "notes_on_the_results": {"notes": ["The valence bands are as high at the zone-boundary point k = (0, 0, 0.5), to within 0.01 eV.", "The gap with spin–orbit coupling is HSE06's, less the 0.01 eV that the coupling takes from the gap in r²SCAN on this structure."]}, "run_times": {"this_property": ["HSE06 single point with band energies (48 atoms, 4 k-points, bands at 6 k-points): 67 s on 32 vCPUs (AMD EPYC).", "r²SCAN single point, 2 runs (48 atoms): 16 s (8 k-points) and 29 s (36 k-points) on 16 vCPUs (AMD EPYC).", "r²SCAN single point with band energies, 2 runs (48 atoms, 8 k-points): 21 s (bands at 10 k-points) and 36 s (bands at 28 k-points) on 16 vCPUs (AMD EPYC).", "r²SCAN+SOC single point with band energies (48 atoms, 8 k-points, with a search for the band edges over many further k-points): 96 s on 16 vCPUs (AMD EPYC).", "Together these used 89 vCPU-minutes.", "Of these, the runs added for a study of the band edges with spin–orbit coupling (methods run: r²SCAN, r²SCAN+SOC) used 53 vCPU-minutes.", "A calculation may also rest on runs that weren't added for it."]}}